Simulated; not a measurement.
{"reaction": "Hf(NH2)I3 + NH3 → Hf(NH2)2I2 + HI", "what": "Protolysis in the gas: the NH2 of NH3 takes the place of I on Hf, and that leaves with its H.", "about": "One reaction of two uncharged molecules in the gas. The first is a precursor for atomic layer or chemical vapour deposition, a fragment of one or the product of its earlier exchanges, and the other a co-reactant, etchant, by-product or radical that it may meet. Such reactions run where doses overlap, and are only analogues of those on a surface. The reaction was listed by rule, so the same pair may react faster in another way, and its molecules may never have been made. Each is taken as a monomer, though some, such as BH3 and many of Al's, dimerise. Formulas show which atoms are joined, and no multiple bonds.", "method": {"program": "PySCF 2.15.1, in Gaussian basis sets with density fitting. Elements beyond Kr have scalar-relativistic core potentials, and lighter ones no relativity.", "search": "The learned potential OrbMol-v2 searched each molecule's shapes, conformers and spins. It sought the path from random guesses with the bonds half made, and by drawing the free molecules together, and followed each saddle down on both sides. Isomers of one complex are taken to interconvert freely.", "structures": "The lowest few forms of each molecule and the lowest path's saddles were relaxed in ωB97X-D3(BJ), in def2-TZVP with def2-SVP on C and H. So were that path's intermediates, and the reactants' complex and the deepest one where the potential binds them by over 34 kJ/mol, in one whole spin. That functional also gave the harmonic vibrations (by finite differences), the dipoles, the Mayer bond orders and the Hirshfeld charges, whose free atoms are spherical, spin-restricted Hartree–Fock ones.", "energies": "Single points on those structures in def2-TZVPD, with no counterpoise correction. ωB97M-V is the main method, and each molecule has the spin that is lowest in it. Open shells are unrestricted, and so is a singlet saddle, pair's complex or molecule with a partly filled d shell, where ωB97X-D3(BJ) finds that lower. Those states were tested for stability only in that functional, from which the others start. The d⁰ molecules of Cr, Ru and Os were tested too, unless a doubt says otherwise, but are taken as open shells only where all four functionals prefer that by 8 kJ/mol or more, since exact exchange favours it. Other singlet molecules are restricted and untested. r²SCAN has no exact exchange, and usually puts barriers too low. Spin–orbit coupling is left out, but for the levels of free O, OH and halogen atoms, which are from separate first-order PBE0 runs in our DFT code.", "CCSD(T)": "On restricted Hartree–Fock orbitals with a frozen core, in def2-TZVPP, plus MP2's change on going to def2-QZVPP. It isn't extrapolated to a complete basis. Transition metals' outer s and p shells, and the d shells of Ga to Br and In to I, are correlated in these valence bases with no counterpoise correction, which overbinds their saddles and complexes (by up to 26 kJ/mol, or 39%, in a few tests in MP2).", "thermal_terms": "Ideal gases at 1 bar, of rigid rotors with unscaled harmonic vibrations, each in one conformer. The entropy of modes under about 100 cm⁻¹ is damped by Grimme's formula. All the methods share these terms.", "rates": "Transition-state theory from the free reactants over each saddle, with Eckart's tunnelling. That is in series with their meeting, as hard spheres 5 Å across, and with the products' parting, by detailed balance with such a meeting (or for a single product, with its falling apart at kT/h). They're forward rates, in the limit of high pressure, with any complex in a steady state. An error of 10 kJ/mol changes one eightfold at 300 °C. The shared entropies' error can be tenfold too, and isn't in the spread."}, "known_errors": ["Against measurements on small molecules, ωB97M-V missed three of our five marks. Its reaction enthalpies are off by 7 kJ/mol on average (8%) in 27 cases with no transition metal, which passed, and by 20 (24%) in 14 with one, which missed. Its 16 rates of abstraction are off threefold on average, which passed. Its 12 other rates are off twentyfold, and their changes between like cases by 106%, which missed. The worst are its only two of transition metals: Ti(NMe2)4 with NH3 is ten million times too slow, for no known reason, and Fe(CO)4 with H2, which changes spin, 20,000 times too fast. Its 20 activation energies are off by 7 kJ/mol (42%), which missed. In that order CCSD(T), which lacks that Ti case, is off by 6%, 16%, elevenfold, eightfold and 21%. Four more cases have no calculated rate. Nearly all the rates are of silanes and germanes, and none is of Mo, W, Ru, Rh or Ir, nor of an exchange between centres, a silylation, an addition to an oxo or a transfer of O.", "In 47 random cases with a rate, most of them small, a separate search from other random starts gave one over ten times higher in 1 (2%), by 300,000 times, and over ten times lower in 2.", "DFT refines only the potential's lowest saddle for a stage, unless that fails. "], "molecules": {"Hf(NH2)I3": {"spin": "singlet", "reacting_bonds": ["Hf–I 2.67 Å, order 1.16"], "charges_e": ["Hf +0.51"], "dipole_D": 2.53, "symmetry_number": 1}, "NH3": {"spin": "singlet", "reacting_bonds": ["H–N 1.01 Å, order 1.00"], "dipole_D": 1.7, "symmetry_number": 3}, "Hf(NH2)2I2": {"spin": "singlet", "reacting_bonds": ["Hf–N 2.01 Å, order 1.22"], "charges_e": ["Hf +0.61"], "dipole_D": 3.24, "symmetry_number": 1}, "HI": {"spin": "singlet", "reacting_bonds": ["H–I 1.61 Å, order 0.99"], "dipole_D": 0.51, "symmetry_number": 1}}, "reaction_enthalpy_at_298_K_kJ_mol": {"ωB97M-V": 60.6, "PW6B95-D3(BJ)": 71.2, "PBE0-D3(BJ)": 70.6, "r²SCAN-D4": 65.8, "CCSD(T)": 68.4, "range": "10.6 kJ/mol, 16% of their mean size", "signs": "agree"}, "of_which_zero_point_kJ_mol": -12.2, "reaction_entropy_at_298_K_J_mol_K": -7.9, "ωB97M-V_reaction_free_energy_at_1_bar_kJ_mol": {"100 °C": 63.1, "200 °C": 63.0, "300 °C": 62.6, "400 °C": 61.9}, "paths": [{"whole_spin": "singlet", "tries": 240, "path": "The lowest found. A lower one may exist.", "stages": [{"saddle_between": "the reactants' complex and the products' complex, by descents in DFT", "imaginary_mode_cm-1": "89i", "enthalpy_over_the_free_reactants_at_298_K_kJ_mol": {"ωB97M-V": 59.2, "PW6B95-D3(BJ)": 62.6, "PBE0-D3(BJ)": 57.8, "r²SCAN-D4": 54.2, "CCSD(T)": 61.6, "range": "8.4 kJ/mol, 14% of their mean size", "signs": "agree"}, "of_which_zero_point_kJ_mol": -7.6, "entropy_at_298_K_J_mol_K": -167.2, "parting": ["Hf–I 3.55 Å, order 0.21", "H–N 1.81 Å, order 0.11"], "forming": ["Hf–N 2.06 Å, order 1.01", "H–I 1.67 Å, order 0.81"], "charge_on_the_first_reactants_atoms_e": 0.02, "structure_Å": "Hf 0.00 0.00 0.00; I -2.81 1.87 1.12; I -0.90 0.88 -2.38; I 2.16 -1.50 -0.51; N 0.70 1.27 1.38; H 1.65 1.25 1.73; H 0.20 2.05 1.79; N -1.39 -1.24 0.88; H -1.41 -1.49 1.86; H -1.89 -1.95 0.35; H -2.42 0.25 1.04"}], "lowest_complexes_found": [{"what": "the reactants' complex", "enthalpy_over_the_free_reactants_at_298_K_kJ_mol": {"ωB97M-V": -93.9, "PW6B95-D3(BJ)": -86.3, "PBE0-D3(BJ)": -88.6, "r²SCAN-D4": -86.0, "range": "7.9 kJ/mol, 9% of their mean size", "signs": "agree"}, "entropy_at_298_K_J_mol_K": -168.1, "parting": ["Hf–I 2.72 Å, order 1.04", "H–N 1.02 Å, order 0.97"], "forming": ["Hf–N 2.39 Å, order 0.38", "H–I 3.31 Å, order 0.00"], "charge_on_the_first_reactants_atoms_e": -0.25}]}], "rates": {"°C": [100, 200, 300, 400], "log10_rate_constant_cm3_per_molecule_and_s": {"ωB97M-V": [-23.4, -21.5, -20.1, -19.2], "PW6B95-D3(BJ)": [-23.9, -21.8, -20.5, -19.4], "PBE0-D3(BJ)": [-23.2, -21.3, -20.0, -19.1], "r²SCAN-D4": [-22.7, -20.9, -19.7, -18.8], "CCSD(T)": [-23.8, -21.7, -20.4, -19.4], "range": [1.2, 0.9, 0.8, 0.6]}, "ωB97M-V_log10_chance_per_collision": [-14.2, -12.3, -11.0, -10.0], "ωB97M-V_limited_at_300_°C_by": "a saddle", "ωB97M-V_tunnelling_factor_at_the_highest_saddle": [1.0, 1.0, 1.0, 1.0]}, "run_times": ["search over shapes, conformers and spins, with the learned potential OrbMol-v2, 4 runs (2 to 9 atoms): 7 to 29 s each on 4 vCPUs (AMD EPYC, Intel Xeon).", "ωB97X-D3(BJ) relaxations and vibrations, and single points in four functionals, in PySCF, 2 runs (7 to 9 atoms): 340 to 997 s each on 8 vCPUs (AMD EPYC).", "ωB97X-D3(BJ) relaxations and vibrations, and single points in four functionals, in PySCF, 2 runs (2 to 4 atoms): 11 to 16 s each on 4 vCPUs (AMD EPYC).", "search for a reaction's path, with the learned potential OrbMol-v2, 2 runs (11 atoms): 187 to 420 s each on 16 vCPUs (AMD EPYC).", "ωB97X-D3(BJ) saddle search and vibrations, and single points in four functionals, in PySCF (11 atoms): 2,335 s on 8 vCPUs (AMD EPYC).", "ωB97X-D3(BJ) relaxation of a complex, its vibrations, and single points in four functionals, in PySCF (11 atoms): 1,075 s on 8 vCPUs (AMD EPYC).", "CCSD(T) in a triple-zeta basis, and MP2 in that and a quadruple-zeta one, in PySCF (11 atoms): 5,206 s on 32 vCPUs (AMD EPYC).", "CCSD(T) in a triple-zeta basis, and MP2 in that and a quadruple-zeta one, in PySCF, 2 runs (7 to 9 atoms): 1,159 to 1,463 s each on 16 vCPUs (AMD EPYC, Intel Xeon).", "CCSD(T) in a triple-zeta basis, and MP2 in that and a quadruple-zeta one, in PySCF, 2 runs (2 to 4 atoms): 5 to 8 s each on 4 vCPUs (AMD EPYC)."]}